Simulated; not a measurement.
{"film": "amorphous In–Ga oxide (In:Ga = 2:1)", "defect": "one added Cl", "series": "Added Cl atoms in amorphous In–Ga oxide (In:Ga = 2:1), from site to site", "method": "Plane-wave PAW DFT in our DFT code, at the one k-point (¼, ¼, ¼) and at the film's own fixed lattice. r²SCAN found the structures, with the middle of a smooth cutoff at 330 eV in the searches and then at 540 eV. HSE06, DD-PBE0 and HISS are single points at those structures, at 510 eV. DD-PBE0 has 1/ε∞ = 0.259 of exact exchange, by the film's calculated ε∞, and HISS is a double range-separated hybrid. An even number of electrons was relaxed without spin, and then tested for a lower magnetic state in r²SCAN, but not in the hybrids. \"HSE06, relaxed\" is no single point, but has each structure converged again in HSE06. At each charge DFT relaxed starting structures about the site. Where a first round of those gave a form of the wanted sort, with an even number of electrons, a learned potential proposed more. The lowest form of that sort was taken, which needn't be the lowest in the cell. Where hops were searched, it then settled, step by step, into any lower minimum that it reaches with its charge kept, either over less than 0.2 eV or, if that minimum is no hop away, by a way no higher than its lowest hop. The film wasn't annealed about it. Only the ion Cl⁻ was searched, between the film's atoms or in the place of an O that it pushes out. The first starts lay within about 3.5 Å of the chosen O, and were followed wherever they relaxed to. A hop moves the defect by over 1.5 Å, or changes which anions are bonded to each other. It keeps its charge all the way, and in r²SCAN has a barrier back of at least 0.15 eV. Ways on which the charge leaves for a band weren't aimed at, and don't count. A move of under 2.5 Å counts only if the ion both loses a metal and gains one. Changing places with an O was hardly searched. A hop may only cross the void that it's in, and leaving that can take several times as much, so the lowest doesn't show how mobile it is. A hop's barrier is r²SCAN's highest saddle over the start, with no zero-point energy or correction for images. Where it has several, those within 0.1 eV of that one were tested too, and some lower ones, as where its prefactor is large. Its rate adds the waiting time over any of them that lengthens the wait by a quarter or more in some method. An untested one may still be the slowest. A rate is along that one way, and counts no time in any minimum but the start. A hop's end may fall further. A single hop may be undone, so these aren't the activation energies of diffusion. Climbing-image nudged elastic bands (NEBs) ran towards the likeliest neighbouring minima. A saddle was sought at each hump, and any that converged was relaxed down both sides, until saddles, or NEBs with no hump, joined the two ends, or a few rounds had run. The lowest hops found are given, with each sort of end in turn. Rates are from harmonic transition-state theory with quantum modes and no thermal expansion, times Skodje and Truhlar's tunnelling factor for a parabolic barrier. A prefactor is one saddle's rate divided by exp(−barrier/kT), so it includes the zero-point energy, which the barrier leaves out. Every method's rate has r²SCAN's prefactor, in which any other mode within 15 cm⁻¹ of zero counts as 15. The modes are the whole cell's, at the lower cutoff. Structures and charges are r²SCAN's. A way that was still unjoined after a few rounds of NEBs was dropped, unless those put it under every joined hop, in which case more were run. In, Ga and Zn count as bonded to O, F or N within 2.65, 2.35 and 2.5 Å, and to Cl within 0.35 more. Two anions are bonded within 2.1 Å, or 2.3 with Cl. A metal's count of O leaves out an added O₂. Its bond to O is broken or made if it passes that length by 0.15 Å on both sides.", "film's_making": "The film is modelled by 8 cubic, periodic and stoichiometric cells of 180 atoms, with no surface and no hydrogen of their own. A learned potential cooled each from a melt, at 10 K/ps from 1,900 to 700 K, at no pressure. r²SCAN relaxed the cells to zero pressure, though a cube keeps a shear stress of about 1 GPa, and aged them: it put a vacancy (neutral, and +2) or a proton at each O, or a hydride beside each metal atom, relaxed, undid that and relaxed again, and kept any form that was over 0.04 eV lower with no O–O or metal–metal bond. A wider search can still find lower ones. A sputtered or ALD film isn't made so, and its structure may differ.", "known_errors": "At 14 sites of seven such defects in two compositions, r²SCAN's search was repeated with about twice the starts and paths. Two, of F and Cl in an O's place, found lower starts and hadn't ended. Of the others' 14 lowest barriers, eight stayed within 0.05 eV, and six fell, by 3 to 23%, so a lower hop is often missed. Converged again in cells four times as large, in r²SCAN at the lower cutoff, 13 barriers moved by 0.06 eV (root mean square; 4% of their mean), and one of them by about 20%. Another, which moves 26 atoms, didn't converge there. At the same structures, 94 r²SCAN barriers, none of them O₂'s, differed in VASP by 0.05 eV (root mean square; 4% of their mean), and the oxide ion's by 9%. Against the RPA at the same structures, 131 barriers of F, Cl, N₂ and the oxide ion differed by 8% in r²SCAN, 4% in HSE06, 5% in DD-PBE0 and 14% in HISS (root mean squares, over their mean of 1.3 eV). These defects' prefactors weren't tested, and nor was the harmonic approximation.", "lab_check": "We know of no measured barrier or rate that is surely this defect's, so these values are unchecked.", "cell": {"atoms": "In48 Ga24 O108", "side_Å": 13.2, "film's_density_g/cm³": 6.44}, "site": "cell 5, site 160, an O that was chosen at random, apart from its cell's others", "charges": [{"charge": "−1", "start": {"it_is": "a chloride ion", "its_anions": [{"atom": "Cl", "its_metals_(and_how_many_O_each_has)": "In at 2.49 Å (4 O), In at 2.86 Å (6 O)", "Bader_charge_e": -0.67}]}, "search": "42 relaxations at neighbouring places, 34 NEBs and 36 saddles, some of which may be the same", "hops": [{"hop": "Cl moves to another place", "its_move_Å": 3.91, "its_metals": {"kept": "none", "lost": "In2", "gained": "InGa"}, "saddles_on_the_way": 4, "film's_change": {"furthest_move": "Cl by 3.91 Å", "move_over_0.5_Å": "1 Cl, 10 O, 1 Ga and 2 In", "bonds_broken": "5 In–O and 3 Ga–O", "bonds_made": "7 In–O and 3 Ga–O"}, "saddle": {"its_unstable_mode_moves_most": "Cl", "its_anions": [{"atom": "Cl", "its_metals_(and_how_many_O_each_has)": "In at 2.77 Å (5 O)", "Bader_charge_e": -0.71}], "atoms_within_3.5_Å_of_the_moving_Cl_xyz": "Cl 0.00 0.00 0.00; In -2.72 -0.25 0.40; Ga -0.59 1.89 2.00; O -1.23 1.96 -1.69; O 0.02 0.30 2.85; Ga 2.53 0.30 -1.41; O 2.09 -1.55 -1.38; O 1.48 1.70 -2.02; O -2.29 1.54 1.53; O -2.00 -1.79 1.71; In -0.26 0.89 -3.14; O -2.62 -2.03 -0.80; In 0.40 3.28 -1.07", "imaginary_wavenumber_cm⁻¹": 69}, "end": {"it_is": "a chloride ion", "its_anions": [{"atom": "Cl", "its_metals_(and_how_many_O_each_has)": "Ga at 2.29 Å (4 O), In at 2.94 Å (6 O)", "Bader_charge_e": -0.68}]}, "end_over_the_start_eV": {"r²SCAN": 0.84, "HSE06": 0.73, "DD-PBE0": 0.72, "HISS": 0.63, "HSE06, relaxed": 0.72}, "barrier_eV": {"r²SCAN": 1.03, "HSE06": 0.97, "DD-PBE0": 0.97, "HISS": 0.92, "HSE06, relaxed": 0.97}, "barrier's_range_across_methods": {"eV": 0.11, "percent_of_their_mean": 11}, "zero-point_change_eV": 0.03, "rates": {"100 °C": {"prefactor_THz": 7.9, "log10_of_the_rate_per_second": {"r²SCAN": -1.0, "HSE06": -0.2, "DD-PBE0": -0.1, "HISS": 0.5, "HSE06, relaxed": -0.2}, "range_in_decades": 1.5}, "250 °C": {"prefactor_THz": 11.0, "log10_of_the_rate_per_second": {"r²SCAN": 3.1, "HSE06": 3.7, "DD-PBE0": 3.7, "HISS": 4.2, "HSE06, relaxed": 3.7}, "range_in_decades": 1.1}, "400 °C": {"prefactor_THz": 12.0, "log10_of_the_rate_per_second": {"r²SCAN": 5.4, "HSE06": 5.8, "DD-PBE0": 5.9, "HISS": 6.2, "HSE06, relaxed": 5.8}, "range_in_decades": 0.8}}, "notes": ["Much of the cell rearranges on the way, so its barrier and prefactor may depend strongly on the cell's size."]}, {"hop": "Cl moves to another place", "its_move_Å": 1.79, "its_metals": {"kept": "In", "lost": "In", "gained": "InGa"}, "saddles_on_the_way": 3, "film's_change": {"furthest_move": "O by 2.30 Å", "move_over_0.5_Å": "11 O, 1 Cl, 1 Ga and 1 In", "bonds_broken": "8 In–O and 2 Ga–O", "bonds_made": "7 In–O and 3 Ga–O"}, "saddle": {"its_unstable_mode_moves_most": "O", "its_anions": [{"atom": "Cl", "its_metals_(and_how_many_O_each_has)": "Ga at 2.43 Å (4 O), In at 2.63 Å (5 O), In at 2.73 Å (6 O), In at 2.89 Å (4 O)", "Bader_charge_e": -0.65}], "moving_O's_metals": "Ga at 1.78 Å (4 O), In at 1.96 Å (4 O)", "atoms_within_3.5_Å_of_the_moving_O_xyz": "O 0.00 0.00 0.00; Ga -1.50 0.95 -0.04; In 1.84 -0.14 -0.66; O -1.99 0.53 -1.80; O -2.42 0.03 1.29; Cl 1.52 -1.59 1.82; In -0.95 -1.17 2.61; Ga -1.57 -1.20 -2.33; O 2.13 -2.05 -1.30; O -1.78 2.74 0.01; O 0.21 2.59 -2.11; O 3.24 0.70 0.68; O 0.76 3.30 0.67", "imaginary_wavenumber_cm⁻¹": 130}, "end": {"it_is": "a chloride ion", "its_anions": [{"atom": "Cl", "its_metals_(and_how_many_O_each_has)": "In at 2.50 Å (5 O), In at 2.55 Å (4 O), Ga at 2.63 Å (4 O)", "Bader_charge_e": -0.66}]}, "end_over_the_start_eV": {"r²SCAN": 0.56, "HSE06": 0.31, "DD-PBE0": 0.3, "HISS": 0.12, "HSE06, relaxed": 0.3}, "barrier_eV": {"r²SCAN": 1.54, "HSE06": 1.33, "DD-PBE0": 1.32, "HISS": 1.21, "HSE06, relaxed": 1.32}, "barrier's_range_across_methods": {"eV": 0.32, "percent_of_their_mean": 24}, "zero-point_change_eV": 0.04, "rates": {"100 °C": {"prefactor_THz": 3.1, "log10_of_the_rate_per_second": {"r²SCAN": -8.2, "HSE06": -5.4, "DD-PBE0": -5.4, "HISS": -3.9, "HSE06, relaxed": -5.3}, "range_in_decades": 4.4}, "250 °C": {"prefactor_THz": 4.3, "log10_of_the_rate_per_second": {"r²SCAN": -2.2, "HSE06": -0.1, "DD-PBE0": -0.1, "HISS": 0.9, "HSE06, relaxed": 0.0}, "range_in_decades": 3.1}, "400 °C": {"prefactor_THz": 4.9, "log10_of_the_rate_per_second": {"r²SCAN": 1.2, "HSE06": 2.8, "DD-PBE0": 2.8, "HISS": 3.6, "HSE06, relaxed": 2.8}, "range_in_decades": 2.4}}, "notes": ["Much of the cell rearranges on the way, so its barrier and prefactor may depend strongly on the cell's size."]}], "barriers_of_the_other_hops_that_were_found,_in_r²SCAN_at_the_lower_cutoff_eV": [1.86, 1.88, 2.47, 2.65], "notes": ["While its hops were searched, it settled 0.36 eV under the first search's lowest form, in r²SCAN, and they start from there."]}], "note_on_the_runs": "A run of rough relaxations has up to four, with the time of all and the steps of the longest.", "run_times": ["rough r²SCAN relaxations of a search, in our DFT code, 12 runs (181 atoms): 127 to 947 s each on 4 vCPUs (AMD EPYC, AMD EPYC 9755, Intel Xeon).", "rough r²SCAN bands, with their saddles and descents, in our DFT code, 34 runs (181 atoms): 211 to 6,810 s each on 4 vCPUs (AMD EPYC, AMD EPYC 9755, Intel Xeon).", "r²SCAN saddle search and single point, in our DFT code, 2 runs (181 atoms): 329 to 360 s each on 8 vCPUs (AMD EPYC 9755, Intel Xeon).", "single points in HSE06, DD-PBE0, HISS, with the search for lower states, in our DFT code, 4 runs (181 atoms): 41 to 45 s each on one H100.", "HSE06 saddle search and single point, in our DFT code, 2 runs (181 atoms): 31 s each on one H100.", "r²SCAN relaxation and single point, in our DFT code, 2 runs (181 atoms): 271 to 411 s each on 8 vCPUs (Intel Xeon, Intel Xeon 6975P-C).", "HSE06 relaxation and single point, in our DFT code, 2 runs (181 atoms): 23 to 24 s each on one H100.", "the whole cell's rough r²SCAN force constants, by finite differences, in our DFT code, 4 runs (181 atoms): 214 to 267 s each on one H100.", "single points in r²SCAN, HSE06, DD-PBE0, HISS, with the search for lower states, in our DFT code, 2 runs (181 atoms): 42 to 50 s each on one H100."]}